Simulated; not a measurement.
{"reaction": "SiH3N(CH3)2 + OH → SiH3N(CH2)(CH3) + H2O", "what": "Abstraction in the gas: OH takes H from C.", "about": "One reaction of two uncharged molecules in the gas. The first is a precursor for atomic layer or chemical vapour deposition, a fragment of one or the product of its earlier exchanges, and the other a co-reactant, etchant, by-product or radical that it may meet. Such reactions run where doses overlap, and are only analogues of those on a surface. The reaction was listed by rule, so the same pair may react faster in another way, and its molecules may never have been made. Each is taken as a monomer, though some, such as BH3 and many of Al's, dimerise. Formulas show which atoms are joined, and no multiple bonds.", "method": {"program": "PySCF 2.15.1, in Gaussian basis sets with density fitting. Elements beyond Kr have scalar-relativistic core potentials, and lighter ones no relativity.", "search": "The learned potential OrbMol-v2 searched each molecule's shapes, conformers and spins. It sought the path from random guesses with the bonds half made, and by drawing the free molecules together, and followed each saddle down on both sides. Isomers of one complex are taken to interconvert freely.", "structures": "The lowest few forms of each molecule and the lowest path's saddles were relaxed in ωB97X-D3(BJ), in def2-TZVP with def2-SVP on C and H. So were that path's intermediates, and the reactants' complex and the deepest one where the potential binds them by over 34 kJ/mol, in one whole spin. That functional also gave the harmonic vibrations (by finite differences), the dipoles, the Mayer bond orders and the Hirshfeld charges, whose free atoms are spherical, spin-restricted Hartree–Fock ones.", "energies": "Single points on those structures in def2-TZVPD, with no counterpoise correction. ωB97M-V is the main method, and each molecule has the spin that is lowest in it. Open shells are unrestricted, and so is a singlet saddle, pair's complex or molecule with a partly filled d shell, where ωB97X-D3(BJ) finds that lower. Those states were tested for stability only in that functional, from which the others start. The d⁰ molecules of Cr, Ru and Os were tested too, unless a doubt says otherwise, but are taken as open shells only where all four functionals prefer that by 8 kJ/mol or more, since exact exchange favours it. Other singlet molecules are restricted and untested. r²SCAN has no exact exchange, and usually puts barriers too low. Spin–orbit coupling is left out, but for the levels of free O, OH and halogen atoms, which are from separate first-order PBE0 runs in our DFT code.", "CCSD(T)": "On restricted Hartree–Fock orbitals with a frozen core, in def2-TZVPP, plus MP2's change on going to def2-QZVPP. It isn't extrapolated to a complete basis. Transition metals' outer s and p shells, and the d shells of Ga to Br and In to I, are correlated in these valence bases with no counterpoise correction, which overbinds their saddles and complexes (by up to 26 kJ/mol, or 39%, in a few tests in MP2).", "thermal_terms": "Ideal gases at 1 bar, of rigid rotors with unscaled harmonic vibrations, each in one conformer. The entropy of modes under about 100 cm⁻¹ is damped by Grimme's formula. All the methods share these terms.", "rates": "Transition-state theory from the free reactants over each saddle, with Eckart's tunnelling. That is in series with their meeting, as hard spheres 5 Å across, and with the products' parting, by detailed balance with such a meeting (or for a single product, with its falling apart at kT/h). They're forward rates, in the limit of high pressure, with any complex in a steady state. An error of 10 kJ/mol changes one eightfold at 300 °C. The shared entropies' error can be tenfold too, and isn't in the spread."}, "known_errors": ["Against measurements on small molecules, ωB97M-V missed three of our five marks. Its reaction enthalpies are off by 7 kJ/mol on average (8%) in 27 cases with no transition metal, which passed, and by 20 (24%) in 14 with one, which missed. Its 16 rates of abstraction are off threefold on average, which passed. Its 12 other rates are off twentyfold, and their changes between like cases by 106%, which missed. The worst are its only two of transition metals: Ti(NMe2)4 with NH3 is ten million times too slow, for no known reason, and Fe(CO)4 with H2, which changes spin, 20,000 times too fast. Its 20 activation energies are off by 7 kJ/mol (42%), which missed. In that order CCSD(T), which lacks that Ti case, is off by 6%, 16%, elevenfold, eightfold and 21%. Four more cases have no calculated rate. Nearly all the rates are of silanes and germanes, and none is of Mo, W, Ru, Rh or Ir, nor of an exchange between centres, a silylation, an addition to an oxo or a transfer of O.", "In 47 random cases with a rate, most of them small, a separate search from other random starts gave one over ten times higher in 1 (2%), by 300,000 times, and over ten times lower in 2.", "DFT refines only the potential's lowest saddle for a stage, unless that fails. "], "molecules": {"SiH3N(CH3)2": {"spin": "singlet", "reacting_bonds": ["C–H 1.11 Å, order 0.96"], "charges_e": ["C -0.06"], "dipole_D": 1.06, "symmetry_number": 1}, "OH": {"spin": "doublet", "dipole_D": 1.75, "symmetry_number": 1}, "SiH3N(CH2)(CH3)": {"spin": "doublet", "dipole_D": 0.97, "symmetry_number": 1}, "H2O": {"spin": "singlet", "reacting_bonds": ["O–H 0.96 Å, order 1.00"], "dipole_D": 2.05, "symmetry_number": 2}}, "reaction_enthalpy_at_298_K_kJ_mol": {"ωB97M-V": -108.3, "PW6B95-D3(BJ)": -110.0, "PBE0-D3(BJ)": -109.2, "r²SCAN-D4": -113.5, "CCSD(T)": -111.1, "range": "5.2 kJ/mol, 5% of their mean size", "signs": "agree"}, "of_which_zero_point_kJ_mol": -3.1, "reaction_entropy_at_298_K_J_mol_K": 17.0, "ωB97M-V_reaction_free_energy_at_1_bar_kJ_mol": {"100 °C": -114.7, "200 °C": -116.6, "300 °C": -118.6, "400 °C": -120.6}, "paths": [{"whole_spin": "doublet", "tries": 88, "path": "The lowest found. A lower one may exist.", "stages": [{"no_barrier": "On the potential the free reactants can fall together into the products' complex with no barrier. ωB97X-D3(BJ) single points at 19 places on that approach, from +1 to -114 kJ/mol over those molecules in their lowest spins, show none over 4 kJ/mol, though one between two of them wouldn't show, and that functional and basis tend to bind more than ωB97M-V does."}]}], "rates": {"no_saddle": "The methods enter only by the reaction's free energy, so their agreement says nothing of the rate's error.", "°C": [100, 200, 300, 400], "log10_rate_constant_cm3_per_molecule_and_s": {"hard spheres": [-9.2, -9.2, -9.1, -9.1]}, "ωB97M-V_log10_chance_per_collision": [0.0, 0.0, 0.0, 0.0], "ωB97M-V_limited_at_300_°C_by": "the reactants' meeting, so this is only a ceiling, and the need to line up can make the real rate far lower"}, "run_times": ["search over shapes, conformers and spins, with the learned potential OrbMol-v2, 4 runs (2 to 13 atoms): 9 to 25 s each on 4 vCPUs (AMD EPYC, Intel Xeon).", "ωB97X-D3(BJ) relaxations and vibrations, and single points in four functionals, in PySCF, 4 runs (2 to 13 atoms): 7 to 505 s each on 4 vCPUs (AMD EPYC).", "search for a reaction's path, with the learned potential OrbMol-v2 (15 atoms): 203 s on 16 vCPUs (Intel Xeon).", "ωB97X-D3(BJ) single points along a path, in PySCF (15 atoms): 518 s on 8 vCPUs (Intel Xeon).", "CCSD(T) in a triple-zeta basis, and MP2 in that and a quadruple-zeta one, in PySCF, 2 runs (12 to 13 atoms): 349 to 1,474 s each on 8 vCPUs (AMD EPYC).", "CCSD(T) in a triple-zeta basis, and MP2 in that and a quadruple-zeta one, in PySCF, 2 runs (2 to 3 atoms): 5 s each on 4 vCPUs (AMD EPYC)."]}